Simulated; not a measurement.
{"series": "Ordered monolayers: R = benzyl; bare α-Al₂O₃(0001); 5.11 molecules per nm²", "what_changes": "the head", "about": "These values are gathered from the members' own records, and the series may have further members that aren't given here. A pair of members is compared in the methods that have both. The methods disagree on it if two put it in opposite orders, each by more than any stated margin, and it's otherwise too close to tell if one is within that margin. Signs are counted likewise. A percentage is null where the mean size is within the margin. Agreement between methods doesn't show that they're right.", "quantities": [{"quantity": "the energy of the equation, per molecule, in eV", "methods_and_checks": ["Plane-wave PAW DFT in VASP 6.6.1, at 0 K with no vibrations. rev-vdW-DF2 relaxed the structures, and r²SCAN+rVV10, optB88-vdW and BEEF-vdW are single points on those. These calculations missed our marks against measured monolayers, as their changes of work function are off by 69 to 87%, mostly too negative, and their energies are unchecked. A second, harder search of 55 random layers found a packing over 0.1 eV lower for 3 of them, by up to 0.3 eV (16%). It moved their changes of work function, which depend strongly on the packing, by about 0.14 eV (12%) on average, and by up to 1.6 eV."], "members": [{"member": "R–COOH → RCOO* + H*", "note": "One of the face's Al has moved by 1.9 Å under the layer, and the values include that change of the face.", "rev-vdW-DF2": -2.6, "r²SCAN+rVV10": -2.79, "optB88-vdW": -2.92, "BEEF-vdW": -2.13}, {"member": "R–PO(OH)₂ → RPO₃H* + H*", "note": "Protons moved as it relaxed. In each cell the molecules have given 4 to the face, where by the equation they give 2. The values are of the relaxed structure. The molecules have pulled 1 Al a cell out of the face, so they may go on to etch it.", "rev-vdW-DF2": -3.42, "r²SCAN+rVV10": -3.73, "optB88-vdW": -3.78, "BEEF-vdW": -2.56}, {"member": "R–SH → RS* + H*", "rev-vdW-DF2": -1.78, "r²SCAN+rVV10": -1.9, "optB88-vdW": -2.02, "BEEF-vdW": -1.41}], "agreement": {"margin": 0.1, "all methods": {"on_each_member's_sign": {"agree": 3, "disagree": 0}, "on_each_pair's_order": {"agree": 3, "disagree": 0}}, "r²SCAN+rVV10 against rev-vdW-DF2": {"on_each_member's_sign": {"agree": 3, "disagree": 0}, "on_each_pair's_order": {"agree": 3, "disagree": 0}, "mean_difference": -0.207, "mean_absolute_difference_as_percent_of_the_mean_size": 7.9, "mean_absolute_difference_in_changes_between_members_as_percent_of_their_mean_size": 11.6}, "optB88-vdW against rev-vdW-DF2": {"on_each_member's_sign": {"agree": 3, "disagree": 0}, "on_each_pair's_order": {"agree": 3, "disagree": 0}, "mean_difference": -0.307, "mean_absolute_difference_as_percent_of_the_mean_size": 11.8, "mean_absolute_difference_in_changes_between_members_as_percent_of_their_mean_size": 7.3}, "BEEF-vdW against rev-vdW-DF2": {"on_each_member's_sign": {"agree": 3, "disagree": 0}, "on_each_pair's_order": {"agree": 3, "disagree": 0}, "mean_difference": 0.567, "mean_absolute_difference_as_percent_of_the_mean_size": 21.8, "mean_absolute_difference_in_changes_between_members_as_percent_of_their_mean_size": 29.9}}}, {"quantity": "the change of work function, in eV", "methods_and_checks": ["Plane-wave PAW DFT in VASP 6.6.1, at 0 K with no vibrations. rev-vdW-DF2 relaxed the structures, and r²SCAN+rVV10, optB88-vdW and BEEF-vdW are single points on those. These calculations missed our marks against measured monolayers, as their changes of work function are off by 69 to 87%, mostly too negative, and their energies are unchecked. A second, harder search of 55 random layers found a packing over 0.1 eV lower for 3 of them, by up to 0.3 eV (16%). It moved their changes of work function, which depend strongly on the packing, by about 0.14 eV (12%) on average, and by up to 1.6 eV."], "members": [{"member": "R–COOH → RCOO* + H*", "note": "One of the face's Al has moved by 1.9 Å under the layer, and the values include that change of the face.", "rev-vdW-DF2": -0.81, "r²SCAN+rVV10": -0.78, "optB88-vdW": -0.82, "BEEF-vdW": -0.76}, {"member": "R–PO(OH)₂ → RPO₃H* + H*", "note": "Protons moved as it relaxed. In each cell the molecules have given 4 to the face, where by the equation they give 2. The values are of the relaxed structure. The molecules have pulled 1 Al a cell out of the face, so they may go on to etch it.", "rev-vdW-DF2": -0.8, "r²SCAN+rVV10": -0.68, "optB88-vdW": -0.79, "BEEF-vdW": -0.66}, {"member": "R–SH → RS* + H*", "rev-vdW-DF2": 0.93, "r²SCAN+rVV10": 1.09, "optB88-vdW": 0.95, "BEEF-vdW": 1.04}], "agreement": {"margin": 0.3, "all methods": {"on_each_member's_sign": {"agree": 3, "disagree": 0}, "on_each_pair's_order": {"agree": 2, "disagree": 0, "too_close_to_tell": 1}}, "r²SCAN+rVV10 against rev-vdW-DF2": {"on_each_member's_sign": {"agree": 3, "disagree": 0}, "on_each_pair's_order": {"agree": 2, "disagree": 0, "too_close_to_tell": 1}, "mean_difference": 0.103, "mean_absolute_difference_as_percent_of_the_mean_size": 12.2, "mean_absolute_difference_in_changes_between_members_as_percent_of_their_mean_size": 7.5}, "optB88-vdW against rev-vdW-DF2": {"on_each_member's_sign": {"agree": 3, "disagree": 0}, "on_each_pair's_order": {"agree": 2, "disagree": 0, "too_close_to_tell": 1}, "mean_difference": 0.00667, "mean_absolute_difference_as_percent_of_the_mean_size": 1.6, "mean_absolute_difference_in_changes_between_members_as_percent_of_their_mean_size": 1.7}, "BEEF-vdW against rev-vdW-DF2": {"on_each_member's_sign": {"agree": 3, "disagree": 0}, "on_each_pair's_order": {"agree": 2, "disagree": 0, "too_close_to_tell": 1}, "mean_difference": 0.1, "mean_absolute_difference_as_percent_of_the_mean_size": 11.8, "mean_absolute_difference_in_changes_between_members_as_percent_of_their_mean_size": 5.2}}}]}